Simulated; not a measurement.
{"title": "Ordered monolayers of R–SO₃H (R = phenyl) on bare monoclinic HfO₂(001)", "method": "Plane-wave PAW DFT in VASP 6.6.1, at 0 K with no vibrations. rev-vdW-DF2 relaxed the structures, and r²SCAN+rVV10, optB88-vdW and BEEF-vdW are single points on those. The three vdW-DFs use VASP's recommended PAW datasets at 500 eV, and r²SCAN+rVV10 harder ones at 600 eV. The single points have real-space projectors, a dipole correction and on a metal a finer mesh of k-points than the relaxations. Smearing is Gaussian, of 0.15 eV on a metal and otherwise 0.03, and energies are extrapolated to none. At each density, rigid molecules with extended chains were packed from random starts, the learned potential PET-MAD-S with D3 relaxed and varied the best of those, and DFT relaxed the lowest few. The free molecule is the lowest of up to four conformers, with its chain extended. A second search on the potential began from the lowest arrangements of the heads and their protons that it had found with ethyl tails.", "known_errors": "This kind of calculation missed our marks against measured monolayers, each of which was compared at its measured density, or else at the one with the lowest energy per molecule. For 33 layers the change of work function was off by 0.5 to 0.6 eV (69 to 87%, by the functional), mostly too negative, which is about as poor as guessing one value. Only 8 of those were measured from a clean face, and there rev-vdW-DF2 was off by 0.4 eV (56%). The tilts of 22 were off by 23° (109%), mostly too large. The thicknesses of 13 were off by 18%, and the densities of 18 by 19%, both mostly too small. The energies are unchecked. A second, harder search of 55 random layers found a packing over 0.1 eV lower for 3 of them, by up to 0.3 eV (16%). It moved their changes of work function, which depend strongly on the packing, by about 0.14 eV (12%) on average, and by up to 1.6 eV. Finer k-points moved 16 layers' energies by at most 0.02 eV (0.3% on average). The layer is a perfect crystal with at most three molecules in its cell, on a flat face. So small a cell can space the heads unevenly, which overstates a layer's crowding. A real layer has disordered chains, domains and pinholes, and may rebuild the face, as thiolates do on Cu, Ag and Au by binding adatoms. The search started from the stated form of the head, with acidic protons free to move, so another form may be lower. No barrier to forming the layer, or to its falling apart, was calculated. The energies leave out the entropy that a gas loses on binding, and any solvent, so they don't by themselves say which density forms. ", "face": {"name": "bare monoclinic HfO₂(001)", "made": "The slab was cut from the bulk crystal, with 4 trilayers, of which the lowest is held. Its back is bare and relaxed. It keeps the lattice constants of r²SCAN+rVV10, and was relaxed again in each layer's own cell.", "reference": "In some cells the clean face takes another form, which in rev-vdW-DF2 lowers its energy by 0.26 eV per nm², and changes its work function by +0.32 eV. The energies and changes of work function all count from that form, whose gain per area and vacuum level are from runs in one such cell."}, "molecule": {"formula": "C₆H₆O₃S", "smiles": "OS(=O)(=O)c1ccccc1", "R": "phenyl"}, "equation": "R–SO₃H → RSO₃* + H*", "notation": "* marks what is on the face, and a negative energy is downhill from the clean face and the gas. The H* is on one of the face's anions. A tilt is from the face's normal, and the thickness runs from the clean face's highest atom to each molecule's highest, both other than H, and is averaged over the cell's molecules. The change of work function is that of the vacuum level over the face, against that under the slab. It leaves out band bending.", "layers": [{"molecules_per_nm²": 3.79, "area_per_molecule_Å²": 26.4, "molecules_in_the_cell": 2, "k_points": "2×3", "energy_of_the_equation_per_molecule_eV": {"rev-vdW-DF2": -2.84, "r²SCAN+rVV10": -3.19, "optB88-vdW": -3.16, "BEEF-vdW": -2.1}, "energy_per_area_in_rev-vdW-DF2_eV_per_nm²": -10.8, "change_of_work_function_eV": {"rev-vdW-DF2": -2.16, "r²SCAN+rVV10": -2.19, "optB88-vdW": -2.18, "BEEF-vdW": -2.11}, "tilt_of_each_tail_degrees": [41, 41], "thickness_Å": 5.0, "each_molecule's_bonds_to_the_face_Å": ["O–Hf 2.30, O–Hf 2.34, O–Hf 2.47", "O–Hf 2.30, O–Hf 2.34, O–Hf 2.47"], "packings_relaxed_with_the_potential": 477, "DFT's_other_packings_above_it_eV_per_molecule": [0.0, 0.03, 0.11]}, {"molecules_per_nm²": 2.53, "area_per_molecule_Å²": 39.6, "molecules_in_the_cell": 2, "k_points": "2×3", "energy_of_the_equation_per_molecule_eV": {"rev-vdW-DF2": -2.99, "r²SCAN+rVV10": -3.3, "optB88-vdW": -3.29, "BEEF-vdW": -2.51}, "energy_per_area_in_rev-vdW-DF2_eV_per_nm²": -7.5, "change_of_work_function_eV": {"rev-vdW-DF2": -1.24, "r²SCAN+rVV10": -1.22, "optB88-vdW": -1.25, "BEEF-vdW": -1.2}, "tilt_of_each_tail_degrees": [63, 50], "thickness_Å": 4.2, "each_molecule's_bonds_to_the_face_Å": ["O–Hf 2.19, O–Hf 2.43", "O–Hf 2.10, O–Hf 2.31"], "packings_relaxed_with_the_potential": 417, "DFT's_other_packings_above_it_eV_per_molecule": [0.02, 0.14], "notes_on_the_results": {"doubts": ["One of the face's O has moved by 1.8 Å under the layer, and the values include that change of the face."]}}], "between_the_densities": {"molecules_per_nm²_with_the_lowest_energy_per_molecule": {"rev-vdW-DF2": 2.53, "r²SCAN+rVV10": 2.53, "optB88-vdW": 2.53, "BEEF-vdW": 2.53}, "one_density_is_within_0.05_eV_of_the_lowest_in_every_method": true, "energy_of_each_added_molecule_eV": {"from 2.53 to 3.79 per nm²": {"rev-vdW-DF2": -2.5, "r²SCAN+rVV10": -3.0, "optB88-vdW": -2.9, "BEEF-vdW": -1.3}}, "note": "An added molecule's energy is a small difference between two layers, which magnifies their errors several times."}, "structure_of_one_layer": {"molecules_per_nm²": 3.79, "cell_Å": [[10.179, 0.0, 0.0], [0.0, 5.184, 0.0], [0.0, 0.0, 36.0]], "atoms_Å": ["O 4.04 3.69 1.00 held", "O 1.29 1.03 1.26 held", "Hf 2.81 4.95 1.89 held", "Hf 0.11 2.40 2.10 held", "O 1.55 3.67 2.67 held", "O 3.63 1.30 3.00 held", "O 3.94 3.97 3.57", "O 0.86 1.61 4.01", "Hf 2.48 2.81 4.47", "Hf 4.75 0.22 4.83", "O 1.26 4.20 5.27", "O 3.18 1.31 5.75", "O 3.61 3.85 6.16", "O 0.42 0.94 6.71", "Hf 2.07 4.96 7.11", "Hf 4.30 2.37 7.47", "O 0.89 3.50 7.88", "O 2.76 1.30 8.38", "O 3.20 3.96 8.82", "O 5.06 1.64 9.35", "Hf 1.63 2.76 9.74", "Hf 3.96 0.18 10.14", "O 0.51 4.25 10.48", "O 2.14 1.01 10.85", "O 9.13 3.69 1.00 held", "O 6.38 1.03 1.26 held", "Hf 7.90 4.95 1.89 held", "Hf 5.20 2.40 2.10 held", "O 6.64 3.67 2.67 held", "O 8.72 1.30 3.00 held", "O 9.03 3.97 3.57", "O 5.95 1.62 4.01", "Hf 7.57 2.81 4.47", "Hf 9.84 0.22 4.83", "O 6.35 4.20 5.27", "O 8.27 1.31 5.75", "O 8.70 3.85 6.16", "O 5.50 0.94 6.71", "Hf 7.16 4.96 7.11", "Hf 9.39 2.37 7.47", "O 5.98 3.50 7.88", "O 7.85 1.30 8.38", "O 8.29 3.96 8.82", "O -0.03 1.64 9.35", "Hf 6.72 2.76 9.74", "Hf 9.05 0.18 10.15", "O 5.60 4.26 10.48", "O 7.23 1.01 10.85", "O 9.93 3.60 13.14", "S 8.95 2.72 12.56", "O 8.16 3.46 11.45", "O 9.50 1.45 12.01", "C 7.80 2.32 13.86", "C 7.01 1.17 13.84", "C 6.12 0.94 14.89", "C 6.05 1.83 15.96", "C 6.88 2.95 15.99", "C 7.76 3.21 14.94", "H 7.05 0.47 13.00", "H 5.48 0.06 14.85", "H 5.35 1.65 16.78", "H 6.84 3.65 16.83", "H 8.40 4.09 14.95", "O 4.41 1.45 12.01", "S 3.86 2.72 12.56", "O 4.84 3.60 13.14", "O 3.07 3.46 11.45", "C 2.71 2.32 13.86", "C 2.67 3.21 14.94", "C 1.79 2.96 15.99", "C 0.96 1.84 15.96", "C 1.03 0.95 14.89", "C 1.91 1.18 13.84", "H 3.31 4.09 14.95", "H 1.75 3.66 16.83", "H 0.26 1.66 16.78", "H 0.39 0.06 14.85", "H 1.96 0.48 13.00", "H 1.44 5.45 10.82", "H 6.53 5.45 10.82"]}, "run_times": ["rev-vdW-DF2 relaxation of a molecule in VASP, with the learned potential PET-MAD-S choosing the steps (16 atoms): 421 s on 32 vCPUs (Intel Xeon).", "single points of a molecule in VASP, in rev-vdW-DF2, optB88-vdW, BEEF-vdW (16 atoms): 269 s on 32 vCPUs (AMD EPYC).", "single points of a molecule in VASP, in r²SCAN+rVV10 (16 atoms): 225 s on 32 vCPUs (AMD EPYC).", "search over packings with the learned potential PET-MAD-S and D3, 13 runs (72 to 104 atoms): 317 to 1,551 s each on 32 vCPUs (AMD EPYC, Intel Xeon).", "rev-vdW-DF2 relaxation in VASP, with the learned potential PET-MAD-S choosing the steps, 9 runs (72 to 104 atoms): 309 to 964 s each on 32 vCPUs (AMD EPYC).", "rev-vdW-DF2 relaxation in VASP, with the learned potential PET-MAD-S choosing the steps, 4 runs (48 atoms): 321 to 701 s each on 16 vCPUs (AMD EPYC).", "single points in VASP, in rev-vdW-DF2, optB88-vdW, BEEF-vdW, 3 runs (72 to 104 atoms): 542 to 1,081 s each on 32 vCPUs (AMD EPYC).", "single points in VASP, in r²SCAN+rVV10, 4 runs (48 to 104 atoms): 716 to 1,891 s each on 32 vCPUs (AMD EPYC).", "single points in VASP, in rev-vdW-DF2, with spin, 2 runs (80 to 104 atoms): 430 to 829 s each on 32 vCPUs (AMD EPYC, Intel Xeon).", "single points in VASP, in rev-vdW-DF2, optB88-vdW, BEEF-vdW (48 atoms): 523 s on 16 vCPUs (AMD EPYC)."]}